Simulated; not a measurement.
{"material": "Pm-3m ZrRu(100) on R-3m KLaO₂(10-14)", "family": "metals on semiconductors and insulators", "design": {"substrate": "KLaO2", "film": "ZrRu", "fit": 1}, "method": "One abrupt interface between two stoichiometric slabs in vacuum, at 0 K, with the film strained to the substrate. Indices are on the axes of each space group's standard setting. Each crystal was relaxed beforehand in r²SCAN+rVV10 in VASP. The learned potential PET-MAD ranked its faces and endings, and with D3 chose the arrangement, and but for magnetic metals and some other magnets set the film's thinning and inner displacements and each slab's far face, which DFT holds as they are. r²SCAN+rVV10 in our DFT code (PAW, 480 eV, dipole correction) relaxed up to 6 Å on each side of the interface, and the same atoms of each slab alone, for up to three pairs of endings. The values are those of the pair with the highest work of separation less the cost of its two cuts, which is the potential's less what the bare slabs gain in DFT. Band edges are those of the unstrained bulk crystals in HSE06, plus any spin–orbit shift from r²SCAN in VASP, lined up by the atoms' potentials in each slab's middle, and followed to the interface along any field there.", "check_against_measurements": {"summary": "The barriers were compared with published measurements on 249 pairs, whatever face was measured and with a pair's two barriers related by its measured gap, and were 0.45 eV off for electrons and 0.53 for holes (root mean square), with the largest misses on wide gaps. Their differences between two substrates under one metal beat predicting none, though for electrons only narrowly without the gaps of over 5 eV, but those between two metals on one substrate didn't: they were 0.44 eV off against 0.38, though 70% of those measured at 0.2 eV or more had the right sign. The works were compared with those of 62 pairs, mostly from liquid drops on ceramics or glass and then raised by 28% (the median by which the solid metals' calculated surface energies exceed their liquids' measured surface tensions), and were 0.76 J/m² too high on average, most of all on nitrides, SiC and diamond, and their differences were worse than predicting none (1.04 against 0.54 J/m²). The dipole is unchecked. Where two metals' barriers were calculated to differ by 0.65 eV or more, the measured difference was typically a third of that, so a ranking of metals is the calculation's, and may not hold in real contacts. The 25 electron barriers that were calculated at 0.6 eV or less, with 1.5 eV or more for holes, were 0.5 eV too low on average. About a fifth of the library was added after this comparison: most of its magnets, ordered alloys and semimetals, every crystal of over 24 atoms, and those with Pr, Nd or a noble gas. Eleven electron barriers with those metals, seven of them Cr's, were then 0.77 eV off, or 0.43 without Cr on BN, which was 2.2 eV too low. Three more were stopped unfinished.", "properties": {"electron barrier": {"bar": "missed, with an error in a change of substrate of 0.63 eV, against a bar of 0.40 and 1.31 for predicting no change", "least_change_taken_as_resolved": "0.65 eV"}, "hole barrier": {"bar": "missed, with an error in a change of substrate of 0.80 eV, against a bar of 0.40 and 1.71 for predicting no change", "least_change_taken_as_resolved": "0.8 eV"}}, "failed": {"a barrier's change between two metals on one substrate": "an error of 0.44 eV, against a bar of 0.40 and 0.38 for predicting no change", "work of separation": "an error in a change of 1.04 J/m², against a bar of 0.45 and 0.54 for predicting no change"}}, "known_limit": "Against measurements of liquid metals on crystals with a gap, this method's works of separation did worse than predicting no change. They are those of ideal, clean faces, and can be many times the measured ones, above all on diamond, SiC and nitrides. Our DFT code often warns that a k-mesh, which is shifted off Γ, lacks the crystal's symmetry. For 107 bulk crystals with that warning, the HSE06 gaps were within 0.1 eV of VASP's. Its effect on the slabs is untested.", "warnings": ["Nothing tests how far the two crystals would react in time, or whether this interface could be grown. Other faces, endings or oxygen contents can give very different values."], "substrate": {"formula": "KLaO2", "space_group": "R-3m", "lattice_lengths_A": [3.703, 3.703, 18.497], "face": "(10-14)", "cells_in_the_ending": 1, "outer_planes_before_relaxing": "KLaO, O at 0.4 Å, KLaO at 2.8 Å", "on_the_relaxed_bare_face": "each element's outermost atom lies at a depth of 0.0 Å for K, 0.1 Å for O and 0.1 Å for La", "hse06_gap_eV": 5.13, "r2scan_rvv10_gap_without_spin_orbit_coupling_eV": 4.18, "spin_orbit_coupling_included": true, "bare_ionisation_energy_eV": 4.74, "bare_electron_affinity_eV": -0.39}, "film": {"formula": "ZrRu", "space_group": "Pm-3m", "lattice_lengths_A": [3.254, 3.254, 3.254], "face": "(100)", "cells_in_the_ending": 1, "outer_planes_before_relaxing": "Ru, Zr at 1.6 Å", "on_the_relaxed_bare_face": "each element's outermost atom lies at a depth of 0.0 Å for Ru and 1.2 Å for Zr", "note": "The lattice lengths are the unstrained crystal's, and the bare levels the strained film's.", "bare_work_function_eV": 4.07}, "fit": "5 cells of ZrRu(100) on 2 of KLaO₂(10-14), with [02-1] along [1-210], in 55.6 Å² and 96 atoms; the film is strained by +3.1% and +1.8% in the plane and −0.8% along its normal", "values": {"electron_barrier_eV": 2.14, "hole_barrier_eV": 2.99, "work_of_separation_J_per_m2": 1.24, "shortest_distance_across_A": 2.19, "interface_dipole_eV": 2.32}, "standard_errors": {}, "definitions": {"electron_barrier_eV": "The substrate's conduction edge less the Fermi level.", "hole_barrier_eV": "The Fermi level less the substrate's valence edge.", "work_of_separation_J_per_m2": "The energy to part the interface into two relaxed slabs, with the film still strained.", "shortest_distance_across_A": "The shortest distance between an atom of the substrate and one of the film.", "interface_dipole_eV": "How far joining raises the film's levels against the substrate's, from where a common vacuum level puts them."}, "search": ["the learned potential PET-MAD, with D3's dispersion, relaxed 32 placings of 2 pairs of endings, and has a work of separation of 1.32 J/m² for this one", "KLaO₂ ends, before relaxing and in one cell of its face, in KLaO, O at 0.4 Å, KLaO at 2.8 Å", "ZrRu ends, before relaxing and in one cell of its face, in Ru, Zr at 1.6 Å"], "other_endings": ["in the same DFT with ZrRu ending in Zr, Ru at 1.6 Å, which ranks 0.18 J/m² behind: electron barrier 0.88 eV, hole barrier 4.25 eV, dipole +3.56 eV and work of separation 1.06 J/m², with a bare work function of 4.05 eV for ZrRu and Zr–O nearest across (its joined cell's furthest atom, of O, moved 1.55 Å; less sure, for a field in a slab and a rearranged joined cell)"], "bonding": "shortest distance across 2.19 Å (Ru–O, the film's atom first); contacts within 1.17 times their covalent radii and 0.7 Å of both atoms' shortest: Ru–O 7.2 per nm² at 2.19–2.43 Å, Ru–K 3.6 per nm² at 2.67–3.04 Å, Ru–La 1.8 per nm² at 2.91 Å, Zr–La 1.8 per nm² at 3.57 Å", "structure": {"cell_A": [[7.407, 0.0, 0.0], [0.0, 7.503, 0.0], [0.0, 0.0, 43.2]], "symbols": "O K La O O K La O O K La O O K La O O K La O O K La O O K La O O K La O O K La O O K La O O K La O O K La O O K La O O K La O Zr Ru Zr Ru Zr Ru Zr Ru Zr Ru Zr Ru Zr Ru Zr Ru Zr Ru Zr Ru Zr Ru Zr Ru Zr Ru Zr Ru Zr Ru Zr Ru Zr Ru Zr Ru Zr Ru Zr Ru", "substrate_atoms": 56, "positions_from_the_learned_potential_A": [[1.85, 6.31, 7.14], [3.71, 4.12, 7.05], [3.7, 0.26, 7.21], [1.85, 1.93, 7.39], [0.0, 0.55, 9.54], [1.85, 5.88, 9.81], [1.85, 2.17, 9.75], [3.7, 3.74, 9.99], [1.85, 2.35, 12.22], [3.7, 0.19, 12.42], [3.7, 3.94, 12.42], [1.85, 5.54, 12.61], [0.0, 4.18, 14.86], [1.85, 2.02, 15.05], [1.85, 5.77, 15.05], [3.7, 7.37, 15.25], [1.85, 6.01, 17.49], [3.7, 3.85, 17.69], [3.7, 0.1, 17.69], [1.85, 1.69, 17.89], [0.01, 0.32, 20.1], [1.84, 5.65, 20.3], [1.85, 1.91, 20.32], [3.71, 3.49, 20.53], [1.88, 2.17, 22.79], [7.36, 7.38, 22.8], [7.38, 3.74, 22.92], [1.76, 5.38, 23.03], [5.55, 6.31, 7.14], [0.0, 4.12, 7.05], [7.41, 0.26, 7.21], [5.55, 1.93, 7.39], [3.71, 0.55, 9.54], [5.56, 5.88, 9.81], [5.55, 2.17, 9.75], [7.41, 3.74, 9.99], [5.55, 2.35, 12.22], [7.41, 0.19, 12.42], [7.41, 3.94, 12.42], [5.55, 5.54, 12.61], [3.7, 4.18, 14.86], [5.55, 2.02, 15.05], [5.55, 5.77, 15.05], [7.41, 7.37, 15.25], [5.55, 6.01, 17.49], [7.41, 3.85, 17.69], [7.41, 0.1, 17.69], [5.55, 1.69, 17.89], [3.7, 0.32, 20.11], [5.56, 5.62, 20.29], [5.56, 1.9, 20.34], [7.4, 3.49, 20.47], [5.66, 2.0, 22.82], [3.68, 7.41, 22.74], [3.66, 3.77, 22.97], [5.51, 5.23, 22.97], [1.5, 0.71, 36.15], [0.76, 5.96, 34.7], [1.51, 0.71, 32.99], [0.76, 5.96, 31.42], [1.51, 0.71, 29.74], [0.78, 5.95, 28.21], [1.43, 0.63, 26.45], [1.11, 5.73, 25.07], [2.98, 5.21, 36.15], [2.24, 2.96, 34.7], [2.99, 5.22, 32.99], [2.25, 2.96, 31.42], [2.99, 5.22, 29.76], [2.22, 2.94, 28.21], [3.04, 5.16, 26.52], [2.07, 2.63, 25.08], [5.95, 6.72, 36.15], [5.21, 4.46, 34.7], [5.95, 6.72, 32.99], [5.21, 4.46, 31.42], [5.95, 6.71, 29.74], [5.23, 4.47, 28.22], [6.02, 6.78, 26.46], [5.35, 4.77, 25.12], [0.02, 3.71, 36.15], [6.69, 1.46, 34.7], [0.03, 3.72, 32.99], [6.69, 1.46, 31.42], [0.03, 3.71, 29.74], [6.67, 1.47, 28.2], [0.02, 3.7, 26.48], [6.33, 1.69, 25.03], [4.47, 2.21, 36.15], [3.72, 7.46, 34.7], [4.47, 2.21, 32.99], [3.73, 7.46, 31.42], [4.47, 2.2, 29.75], [3.72, 7.46, 28.25], [4.4, 2.26, 26.49], [3.73, 7.46, 25.41]], "relaxed_positions_A": [[1.85, 6.31, 7.14], [3.71, 4.12, 7.05], [3.7, 0.26, 7.21], [1.85, 1.93, 7.39], [0.0, 0.55, 9.54], [1.85, 5.88, 9.81], [1.85, 2.17, 9.75], [3.7, 3.74, 9.99], [1.85, 2.35, 12.22], [3.7, 0.19, 12.42], [3.7, 3.94, 12.42], [1.85, 5.54, 12.61], [0.0, 4.18, 14.86], [1.85, 2.02, 15.05], [1.85, 5.77, 15.05], [3.7, 7.37, 15.25], [1.85, 6.01, 17.49], [3.7, 3.85, 17.69], [3.7, 0.1, 17.69], [1.85, 1.69, 17.89], [0.0, 0.32, 20.1], [1.83, 5.66, 20.3], [1.85, 1.92, 20.33], [3.7, 3.5, 20.53], [1.89, 2.19, 22.79], [7.36, 7.4, 22.8], [7.38, 3.74, 22.94], [1.72, 5.4, 23.05], [5.55, 6.31, 7.14], [0.0, 4.12, 7.05], [7.41, 0.26, 7.21], [5.55, 1.93, 7.39], [3.71, 0.55, 9.54], [5.56, 5.88, 9.81], [5.55, 2.17, 9.75], [7.41, 3.74, 9.99], [5.55, 2.35, 12.22], [7.41, 0.19, 12.42], [7.41, 3.94, 12.42], [5.55, 5.54, 12.61], [3.7, 4.18, 14.86], [5.55, 2.02, 15.05], [5.55, 5.77, 15.05], [7.41, 7.37, 15.25], [5.55, 6.01, 17.49], [7.41, 3.85, 17.69], [7.41, 0.1, 17.69], [5.55, 1.69, 17.89], [3.7, 0.32, 20.11], [5.55, 5.64, 20.3], [5.56, 1.91, 20.35], [7.4, 3.49, 20.48], [5.67, 2.01, 22.8], [3.68, 7.45, 22.77], [3.65, 3.81, 22.94], [5.5, 5.22, 23.02], [1.5, 0.71, 36.13], [0.76, 5.96, 34.68], [1.51, 0.71, 32.97], [0.76, 5.96, 31.4], [1.5, 0.7, 29.73], [0.77, 5.95, 28.23], [1.44, 0.66, 26.49], [1.09, 5.77, 25.12], [2.98, 5.21, 36.13], [2.24, 2.95, 34.68], [2.99, 5.21, 32.97], [2.24, 2.96, 31.4], [2.99, 5.21, 29.75], [2.23, 2.94, 28.23], [3.02, 5.16, 26.56], [2.1, 2.69, 25.14], [5.94, 6.71, 36.13], [5.2, 4.46, 34.68], [5.95, 6.71, 32.97], [5.21, 4.46, 31.4], [5.95, 6.71, 29.74], [5.23, 4.47, 28.24], [6.02, 6.75, 26.5], [5.33, 4.72, 25.19], [0.02, 3.71, 36.13], [6.69, 1.45, 34.68], [0.02, 3.71, 32.97], [6.69, 1.46, 31.4], [0.02, 3.71, 29.74], [6.68, 1.47, 28.21], [0.02, 3.71, 26.51], [6.38, 1.63, 25.1], [4.46, 2.21, 36.13], [3.72, 7.46, 34.68], [4.47, 2.21, 32.97], [3.73, 7.46, 31.4], [4.46, 2.2, 29.74], [3.73, 7.46, 28.27], [4.43, 2.26, 26.52], [3.73, 7.45, 25.43]], "largest_force_eV_per_A": 0.062}, "run_times": ["structure search with the learned potential PET-MAD and D3 (96 atoms): 109 s on 16 vCPUs (Intel Xeon).", "r²SCAN+rVV10 potentials and edges of a bulk crystal in our DFT code (4 atoms): 4 s on 16 vCPUs (AMD EPYC).", "HSE06 band edges of a bulk crystal in our DFT code (4 atoms): 6 s on 16 vCPUs (AMD EPYC).", "r²SCAN+rVV10 relaxation of a slab in our DFT code, 4 runs (40 to 96 atoms): 17 to 151 s each on 16 vCPUs (AMD EPYC, Intel Xeon).", "r²SCAN+rVV10 single point of a slab in our DFT code, 4 runs (40 to 96 atoms): 18 to 117 s each on 16 vCPUs (AMD EPYC).", "r²SCAN+rVV10 relaxation of a slab in our DFT code (96 atoms): 1,048 s on 16 vCPUs (AMD EPYC).", "r²SCAN+rVV10 single point of a slab in our DFT code (96 atoms): 501 s on 16 vCPUs (AMD EPYC)."]}